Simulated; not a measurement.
{"formula": "Ba6(Te2O6)(TeO3)2Cl4", "space_group": "C2/m", "property": "orbital make-up of the electronic states", "method": {"name": "r²SCAN, with Löwdin's projections of the states", "program": "our DFT code", "known_error": "In our tests on 61 crystals, our DFT code and VASP agreed within 0.05 eV on a centre and 1 point on a share nine times in ten, but another choice of orbitals often changes a share by 10 to 60% of itself, and typically moves a centre by 0.1 eV, or by 0.3 for an early metal's d and 0.7 for a metal's p."}, "notes": ["Our DFT code projects the states on free atoms' orbitals, made orthogonal by Löwdin's method, and our own script averages over energy, so counts and shares are approximate.", "A shell's centre is the mean energy of the middle 80% of its filled states, over all its element's atoms, and its marks are the means around their 10% and 90% points. Its count includes its share of the bonds, so a formally empty shell has one too.", "What a shell has below the lowest energy that is counted, as in the 2s bands of N, O and F, is left out, so its count can be short.", "Energies are from the valence-band top, and states are counted down to −12 eV, or −17 for Ba 5p and Te 5s. A shell may have gaps between its marks, so its centre is a mean and needn't be a level. Weight in a distant band can pull a mark far out, and the centre too.", "The shares of the highest filled and the lowest empty state are means over any states that are degenerate with them. Those within 0.3 eV can differ, since a flatter band nearby can outweigh that state.", "The rest of the states lies in shells that aren't named, such as most elements' outer s, or in no orbital, as between the atoms. Most metals' empty p shells aren't projected on, so their neighbours' counts and shares take in part of that weight.", "The empty d shell of Ba is projected on for the shares, and not for the counts.", "The d shell of Ba is wide enough to take in part of the neighbours' states, so its weight in the filled states can be too high.", "These states are calculated without spin–orbit coupling, which would split Ba 5p and Te 5p.", "The remaining notes are on the crystal's structure and ground state.", "The gap in r²SCAN is typically 20 to 30% too narrow, by our tests."], "values": {"filled_shells": {"Ba 5p": {"electrons_per_atom": 5.9, "centre_eV": -10.6, "lower_mark_eV": -10.8, "upper_mark_eV": -9.6}, "Te 5s": {"electrons_per_atom": 1.3, "centre_eV": -8.09, "lower_mark_eV": -10.6, "upper_mark_eV": -0.9}, "Te 5p": {"electrons_per_atom": 2.0, "centre_eV": -3.85, "lower_mark_eV": -5.4, "upper_mark_eV": -1.2}, "Cl 3p": {"electrons_per_atom": 5.8, "centre_eV": -1.75, "lower_mark_eV": -2.4, "upper_mark_eV": -1.2}, "O 2p": {"electrons_per_atom": 5.1, "centre_eV": -2.07, "lower_mark_eV": -5.3, "upper_mark_eV": -0.6}}, "shares_within_0.3_eV_of_the_valence_band_top_percent": {"O 2p": 63, "Te 5p": 14, "Te 5s": 10, "Cl 3p": 5, "Ba 5d": 3, "the rest": 4}, "shares_within_0.3_eV_of_the_conduction_band_bottom_percent": {"Te 5p": 43, "O 2p": 19, "Ba 5d": 17, "Cl 3p": 1, "Te 5s": 1, "the rest": 19}, "shares_of_the_highest_filled_state_percent": {"O 2p": 60, "Te 5p": 15, "Te 5s": 11, "Cl 3p": 6, "Ba 5d": 3, "the rest": 4}, "shares_of_the_lowest_empty_state_percent": {"Te 5p": 40, "Ba 5d": 20, "O 2p": 17, "Te 5s": 2, "Cl 3p": 2, "the rest": 20}}, "structure": {"cell": {"a": 17.141, "b": 5.888, "c": 11.465, "beta": 104.69}, "sites": [["Ba", "4i", 0.01, 0, 0.1917], ["Ba", "4i", 0.2595, 0, 0.1959], ["Ba", "4i", 0.3407, 0, 0.6036], ["Te", "4i", 0.1253, 0, 0.5835], ["Te", "4i", 0.3997, 0, 0.9437], ["Cl", "4i", 0.1842, 0, 0.9002], ["Cl", "4i", 0.4624, 0, 0.2901], ["O", "4g", 0, 0.2936, 0], ["O", "4i", 0.099, 0, 0.4156], ["O", "8j", 0.1313, 0.2739, 0.1787], ["O", "8j", 0.2, 0.2371, 0.6067]], "relaxed_in": "r²SCAN", "starting_structure": "a guess, made by putting other elements into another crystal's structure, and relaxing or resizing it with learned potentials"}, "ground_state": {"method": "r²SCAN", "program": "our DFT code", "energy_above_hull_meV_per_atom": 0, "magnetic_order": "none"}, "notes_on_the_results": {"notes": ["The highest energy at which Ba 5p holds most of the states is −10.36 eV, and the next band begins 0.55 eV above that."]}, "run_times": {"this_property": ["Our DFT code, r²SCAN single point with density of states, 2 runs (26 atoms, 75 k-points, 500-point k-mesh for the density of states): 2.9 to 3.2 min each on 16 vCPUs (Intel Xeon).", "Of these, the runs added for the analysis of the shells (methods run: r²SCAN) used 51 vCPU-minutes.", "Of these, the runs added for the analysis of the band edges (methods run: r²SCAN) used 46 vCPU-minutes.", "A calculation may also rest on runs that weren't added for it."]}}